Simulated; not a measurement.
{"step": "La–O + H₂ → La–H + H–O", "site": "one of the stack's own La–O bonds", "place": "0.1 Å into the amorphous SiO₂ from interface 1, amorphous La₂O₃ under amorphous SiO₂", "stack": "amorphous La₂O₃ on amorphous SiO₂", "series": ["the reactions of one bond (at La5–O180, one of the stack's own La–O bonds) in a stack of amorphous La₂O₃ on amorphous SiO₂, by the reagent", "the step X–Y + H₂ → X–H + H–Y (X and Y are the bond's own atoms), at the bonds of one interface in a stack of amorphous La₂O₃ on amorphous SiO₂, at interface 1, amorphous La₂O₃ under amorphous SiO₂"], "model": "The clean cell has 195 atoms and is 11.0 × 11.0 Å in the plane. It repeats 13 Å of amorphous La₂O₃ and 13 Å of amorphous SiO₂, with no vacuum. The periodic stack has 13 Å of amorphous La₂O₃ and 13 Å of amorphous SiO₂, with two abrupt interfaces and no hydrogen. Both glasses were melted and quenched together, with walls to keep their cations from mixing, on the learned potential NEP89, and then annealed on the learned potential PET-MAD, while a restraint kept the layers from polarising along the normal. This one was chosen from 8 that r²SCAN relaxed, by their energies, gaps, built-in fields and odd coordinations. r²SCAN aged it by keeping whichever of 280 local disturbances lowered it, and relaxed its atoms and its period at a fixed area. It is one model of many possible local structures.", "method": "Plane-wave PAW DFT, with waves that fade out about a cutoff of 510 eV and end at 561, the one k-point (¼, ¼, ¼) and 0.01 eV of Gaussian smearing. A model of springs sketched routes for this step, with its possible partners and the sides from which they meet. PET-MAD and another learned potential followed those, and proposed 1 route. The meta-GGA r²SCAN took a single point at each one's top, and relaxed the ends of each, with all atoms free in a fixed lattice.", "no_result": "No barrier could be calculated, as no route that was tried had both two stable ends and a converged band.", "each_route_in_r²SCAN": ["Its end relaxed to the start's bonds, or most of the way."], "what_one_route's_ends_relaxed_to_in_r²SCAN": {"start": [{"atom": "H196", "bonds_angstrom": {"H197": 0.745}}, {"atom": "H197", "bonds_angstrom": {"H196": 0.745, "La5": 2.786}, "bond_angles_degrees": [82.8]}, {"atom": "La5", "bonds_angstrom": {"O190": 2.254, "O48": 2.297, "O186": 2.33, "O181": 2.563, "O54": 2.702, "H197": 2.786, "O180": 2.797}}, {"atom": "O180", "bonds_angstrom": {"Si107": 1.643, "Si94": 1.658, "La5": 2.797}, "bond_angles_degrees": [98.2, 108.2, 136.2]}], "end": [{"atom": "H196", "bonds_angstrom": {"H197": 0.745}}, {"atom": "H197", "bonds_angstrom": {"H196": 0.745, "La5": 2.788}, "bond_angles_degrees": [82.5]}, {"atom": "La5", "bonds_angstrom": {"O190": 2.256, "O48": 2.297, "O186": 2.33, "O181": 2.561, "O54": 2.7, "H197": 2.788, "O180": 2.796}}, {"atom": "O180", "bonds_angstrom": {"Si107": 1.643, "Si94": 1.658, "La5": 2.796}, "bond_angles_degrees": [98.2, 108.2, 136.1]}]}, "run_times": ["r²SCAN relaxation (195 atoms): 94 s on 16 vCPUs (AMD EPYC).", "r²SCAN single point with a search for lower states in the DFT code (195 atoms): 114 s on 16 vCPUs (AMD EPYC).", "sketches of the reaction's routes from a model of springs: 4 s on 2 vCPUs (AMD EPYC).", "searches for saddles and their ends with a learned potential, and not DFT (197 atoms): 20 s on one shared H100.", "search of the reaction's routes with the learned potential PET-MAD (197 atoms): 833 s on 16 vCPUs (AMD EPYC).", "r²SCAN single point (197 atoms): 98 s on 16 vCPUs (Intel Xeon Platinum 8488C).", "r²SCAN relaxation of a reaction's end in the DFT code, 2 runs (197 atoms): 161 to 253 s each on 16 vCPUs (AMD EPYC, Intel Xeon)."]}